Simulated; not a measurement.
{"material": "Pm-3n Nb₃Ge(100) on I-42d MgSiAs₂(001)", "family": "metals on semiconductors and insulators", "design": {"substrate": "MgSiAs2", "film": "Nb3Ge", "fit": 1}, "method": "One abrupt interface between two stoichiometric slabs in vacuum, at 0 K, with the film strained to the substrate. Indices are on the axes of each space group's standard setting. Each crystal was relaxed beforehand in r²SCAN+rVV10 in VASP. The learned potential PET-MAD ranked its faces and endings, and with D3 chose the arrangement, and but for magnetic metals and some other magnets set the film's thinning and inner displacements and each slab's far face, which DFT holds as they are. r²SCAN+rVV10 in our DFT code (PAW, 480 eV, dipole correction) relaxed up to 6 Å on each side of the interface, and the same atoms of each slab alone, for up to three pairs of endings. The values are those of the pair with the highest work of separation less the cost of its two cuts, which is the potential's less what the bare slabs gain in DFT. Band edges are those of the unstrained bulk crystals in HSE06, plus any spin–orbit shift from r²SCAN in VASP, lined up by the atoms' potentials in each slab's middle, and followed to the interface along any field there.", "check_against_measurements": {"summary": "The barriers were compared with published measurements on 249 pairs, whatever face was measured and with a pair's two barriers related by its measured gap, and were 0.45 eV off for electrons and 0.53 for holes (root mean square), with the largest misses on wide gaps. Their differences between two substrates under one metal beat predicting none, though for electrons only narrowly without the gaps of over 5 eV, but those between two metals on one substrate didn't: they were 0.44 eV off against 0.38, though 70% of those measured at 0.2 eV or more had the right sign. The works were compared with those of 62 pairs, mostly from liquid drops on ceramics or glass and then raised by 28% (the median by which the solid metals' calculated surface energies exceed their liquids' measured surface tensions), and were 0.76 J/m² too high on average, most of all on nitrides, SiC and diamond, and their differences were worse than predicting none (1.04 against 0.54 J/m²). The dipole is unchecked. Where two metals' barriers were calculated to differ by 0.65 eV or more, the measured difference was typically a third of that, so a ranking of metals is the calculation's, and may not hold in real contacts. The 25 electron barriers that were calculated at 0.6 eV or less, with 1.5 eV or more for holes, were 0.5 eV too low on average. About a fifth of the library was added after this comparison: most of its magnets, ordered alloys and semimetals, every crystal of over 24 atoms, and those with Pr, Nd or a noble gas. Eleven electron barriers with those metals, seven of them Cr's, were then 0.77 eV off, or 0.43 without Cr on BN, which was 2.2 eV too low. Three more were stopped unfinished.", "properties": {"electron barrier": {"bar": "missed, with an error in a change of substrate of 0.63 eV, against a bar of 0.40 and 1.31 for predicting no change", "least_change_taken_as_resolved": "0.65 eV"}, "hole barrier": {"bar": "missed, with an error in a change of substrate of 0.80 eV, against a bar of 0.40 and 1.71 for predicting no change", "least_change_taken_as_resolved": "0.8 eV"}}, "failed": {"a barrier's change between two metals on one substrate": "an error of 0.44 eV, against a bar of 0.40 and 0.38 for predicting no change", "work of separation": "an error in a change of 1.04 J/m², against a bar of 0.45 and 0.54 for predicting no change"}}, "known_limit": "Against measurements of liquid metals on crystals with a gap, this method's works of separation did worse than predicting no change. They are those of ideal, clean faces, and can be many times the measured ones, above all on diamond, SiC and nitrides. Our DFT code often warns that a k-mesh, which is shifted off Γ, lacks the crystal's symmetry. For 107 bulk crystals with that warning, the HSE06 gaps were within 0.1 eV of VASP's. Its effect on the slabs is untested.", "warnings": ["Nothing tests how far the two crystals would react in time, or whether this interface could be grown. Other faces, endings or oxygen contents can give very different values."], "caution": "Some of these results are doubtful; see the notes after them.", "substrate": {"formula": "MgSiAs2", "space_group": "I-42d", "lattice_lengths_A": [5.901, 5.901, 10.67], "face": "(001)", "cells_in_the_ending": 1, "outer_planes_before_relaxing": "As, MgSi at 1.3 Å, As₂ at 2.7 Å (the cut goes through a plane of As₂, and leaves it partly filled, with As)", "on_the_relaxed_bare_face": "each element's outermost atom lies at a depth of 0.0 Å for As, 1.3 Å for Mg and 1.6 Å for Si", "hse06_gap_eV": 1.76, "r2scan_rvv10_gap_without_spin_orbit_coupling_eV": 1.47, "spin_orbit_coupling_included": true, "bare_ionisation_energy_eV": 5.82, "bare_electron_affinity_eV": 4.07}, "film": {"formula": "Nb3Ge", "space_group": "Pm-3n", "lattice_lengths_A": [5.134, 5.134, 5.134], "face": "(100)", "cells_in_the_ending": 1, "outer_planes_before_relaxing": "Nb, Nb₂Ge at 1.3 Å, Nb at 2.6 Å", "on_the_relaxed_bare_face": "each element's outermost atom lies at a depth of 0.0 Å for Nb and 1.1 Å for Ge", "note": "The lattice lengths are the unstrained crystal's, and the bare levels the strained film's.", "bare_work_function_eV": 3.7}, "fit": "5 cells of Nb₃Ge(100) on 4 of MgSiAs₂(001), with [012] along [100], in 139.3 Å² and 244 atoms; the film is strained by +2.8% and +2.8% in the plane and −1.8% along its normal", "values": {"electron_barrier_eV": 0.55, "hole_barrier_eV": 1.2, "work_of_separation_J_per_m2": 3.02, "shortest_distance_across_A": 2.51, "interface_dipole_eV": -0.92}, "standard_errors": {}, "definitions": {"electron_barrier_eV": "The substrate's conduction edge less the Fermi level.", "hole_barrier_eV": "The Fermi level less the substrate's valence edge.", "work_of_separation_J_per_m2": "The energy to part the interface into two relaxed slabs, with the film still strained.", "shortest_distance_across_A": "The shortest distance between an atom of the substrate and one of the film.", "interface_dipole_eV": "How far joining raises the film's levels against the substrate's, from where a common vacuum level puts them."}, "search": ["the learned potential PET-MAD, with D3's dispersion, relaxed 64 placings of 2 pairs of endings, and has a work of separation of 3.10 J/m² for this one", "MgSiAs₂ ends, before relaxing and in one cell of its face, in As, MgSi at 1.3 Å, As₂ at 2.7 Å (the cut goes through a plane of As₂, and leaves it partly filled, with As)", "Nb₃Ge ends, before relaxing and in one cell of its face, in Nb, Nb₂Ge at 1.3 Å, Nb at 2.6 Å"], "other_endings": ["in the same DFT with Nb₃Ge ending in Nb₂Ge, Nb at 1.3 Å, Nb₂Ge at 2.6 Å, which ranks 0.76 J/m² behind: electron barrier 0.83 eV, hole barrier 0.93 eV, dipole −0.80 eV and work of separation 2.26 J/m², with a bare work function of 4.10 eV for Nb₃Ge and Ge–Si nearest across (its joined cell's furthest atom, of As, moved 1.43 Å; less sure, for a rearranged joined cell)"], "bonding": "shortest distance across 2.51 Å (Ge–As, the film's atom first); contacts within 1.17 times their covalent radii and 0.7 Å of both atoms' shortest: Ge–As 1.4 per nm² at 2.51–2.65 Å, Nb–Si 10.8 per nm² at 2.55–3.16 Å, Ge–Si 0.7 per nm² at 2.57 Å, Nb–As 15.1 per nm² at 2.58–3.24 Å, Ge–Mg 0.7 per nm² at 2.69 Å, Nb–Mg 8.6 per nm² at 2.92–3.35 Å", "structure": {"cell_A": [[11.802, 0.0, 0.0], [0.0, 11.802, 0.0], [0.0, 0.0, 50.4]], "symbols": "As Mg Si As As Mg Si As As Mg Si As As Mg Si As As Mg Si As As Mg Si As As Mg Si As As Mg Si As As Mg Si As As Mg Si As As Mg Si As As Mg Si As As Mg Si As As Mg Si As As Mg Si As As Mg Si As As Mg Si As As Mg Si As As Mg Si As As Mg Si As As Mg Si As As Mg Si As As Mg Si As As Mg Si As As Mg Si As As Mg Si As As Mg Si As As Mg Si As As Mg Si As As Mg Si As As Mg Si As As Mg Si As As Mg Si As As Mg Si As As Mg Si As As Mg Si As Nb Nb Ge Nb Nb Nb Ge Nb Nb Nb Ge Nb Nb Nb Ge Nb Nb Nb Ge Nb Nb Nb Ge Nb Nb Nb Ge Nb Nb Nb Ge Nb Nb Nb Ge Nb Nb Nb Ge Nb Nb Nb Ge Nb Nb Nb Ge Nb Nb Nb Ge Nb Nb Nb Ge Nb Nb Nb Ge Nb Nb Nb Ge Nb Nb Nb Ge Nb Nb Nb Ge Nb Nb Nb Ge Nb Nb Nb Ge Nb Nb Nb Ge Nb Nb Nb Ge Nb Nb Nb Ge Nb Nb Nb Ge Nb Nb Nb Ge Nb", "substrate_atoms": 144, "positions_from_the_learned_potential_A": [[1.15, 3.68, 7.53], [0.34, 11.55, 8.95], [2.47, 3.3, 9.23], [1.7, 1.44, 10.39], [4.2, 4.5, 10.29], [11.74, 2.93, 11.64], [2.97, 0.0, 11.76], [4.43, 1.27, 13.08], [1.45, 4.61, 13.02], [2.95, 2.95, 14.38], [0.0, 0.0, 14.38], [4.64, 4.43, 15.71], [1.26, 1.48, 15.71], [2.95, 0.0, 17.04], [0.0, 2.95, 17.04], [1.48, 4.21, 18.38], [4.43, 1.69, 18.38], [0.0, 0.0, 19.71], [2.95, 2.95, 19.71], [1.69, 1.48, 21.05], [4.21, 4.43, 21.05], [0.0, 2.95, 22.38], [2.95, 0.0, 22.38], [4.43, 1.26, 23.71], [1.48, 4.64, 23.71], [2.95, 2.95, 25.05], [0.0, 0.0, 25.05], [4.65, 4.38, 26.29], [1.29, 1.46, 26.38], [3.06, 0.0, 27.72], [11.74, 2.83, 27.73], [1.55, 3.98, 29.0], [4.51, 1.67, 29.19], [0.73, 0.4, 30.04], [2.69, 2.53, 30.56], [3.7, 5.03, 30.67], [1.15, 9.58, 7.53], [0.34, 5.65, 8.95], [2.47, 9.2, 9.23], [1.7, 7.34, 10.39], [4.2, 10.4, 10.29], [11.74, 8.84, 11.64], [2.97, 5.9, 11.76], [4.43, 7.18, 13.08], [1.45, 10.51, 13.02], [2.95, 8.85, 14.38], [0.0, 5.9, 14.38], [4.64, 10.33, 15.71], [1.26, 7.38, 15.71], [2.95, 5.9, 17.04], [0.0, 8.85, 17.04], [1.48, 10.11, 18.38], [4.43, 7.59, 18.38], [0.0, 5.9, 19.71], [2.95, 8.85, 19.71], [1.69, 7.38, 21.05], [4.21, 10.33, 21.05], [0.0, 8.85, 22.38], [2.95, 5.9, 22.38], [4.43, 7.16, 23.71], [1.48, 10.54, 23.71], [2.95, 8.85, 25.05], [0.0, 5.9, 25.05], [4.66, 10.32, 26.35], [1.23, 7.34, 26.53], [3.02, 5.73, 27.72], [0.03, 9.01, 27.82], [1.77, 10.0, 29.08], [4.54, 7.4, 28.82], [11.67, 5.92, 28.57], [3.37, 7.82, 30.93], [5.48, 10.04, 30.82], [7.05, 3.68, 7.53], [6.24, 11.55, 8.95], [8.37, 3.3, 9.23], [7.6, 1.44, 10.39], [10.1, 4.5, 10.29], [5.84, 2.93, 11.64], [8.87, 0.0, 11.76], [10.33, 1.27, 13.08], [7.35, 4.61, 13.02], [8.85, 2.95, 14.38], [5.9, 0.0, 14.38], [10.54, 4.43, 15.71], [7.16, 1.48, 15.71], [8.85, 0.0, 17.04], [5.9, 2.95, 17.04], [7.38, 4.21, 18.38], [10.33, 1.69, 18.38], [5.9, 0.0, 19.71], [8.85, 2.95, 19.71], [7.59, 1.48, 21.05], [10.11, 4.43, 21.05], [5.9, 2.95, 22.38], [8.85, 0.0, 22.38], [10.33, 1.26, 23.71], [7.38, 4.64, 23.71], [8.85, 2.95, 25.05], [5.9, 0.0, 25.05], [10.52, 4.45, 26.48], [7.17, 1.46, 26.43], [8.79, 11.68, 27.76], [5.83, 2.97, 27.7], [7.18, 4.21, 29.22], [10.3, 1.55, 29.01], [6.51, 0.52, 30.35], [8.16, 2.64, 30.68], [10.47, 4.51, 30.92], [7.05, 9.58, 7.53], [6.24, 5.65, 8.95], [8.37, 9.2, 9.23], [7.6, 7.34, 10.39], [10.1, 10.4, 10.29], [5.84, 8.84, 11.64], [8.87, 5.9, 11.76], [10.33, 7.18, 13.08], [7.35, 10.51, 13.02], [8.85, 8.85, 14.38], [5.9, 5.9, 14.38], [10.54, 10.33, 15.71], [7.16, 7.38, 15.71], [8.85, 5.9, 17.04], [5.9, 8.85, 17.04], [7.38, 10.11, 18.38], [10.33, 7.59, 18.38], [5.9, 5.9, 19.71], [8.85, 8.85, 19.71], [7.59, 7.38, 21.05], [10.11, 10.33, 21.05], [5.9, 8.85, 22.38], [8.85, 5.9, 22.38], [10.33, 7.16, 23.71], [7.38, 10.54, 23.71], [8.85, 8.85, 25.05], [5.9, 5.9, 25.05], [10.55, 10.33, 26.36], [7.19, 7.35, 26.34], [8.66, 5.84, 27.82], [5.91, 8.82, 27.66], [7.39, 9.85, 29.2], [9.89, 7.97, 28.83], [6.18, 6.43, 30.54], [11.0, 7.29, 30.82], [10.51, 10.55, 31.04], [5.28, 8.62, 42.81], [4.04, 6.16, 42.81], [2.3, 8.57, 42.87], [3.48, 10.93, 41.9], [3.49, 7.97, 40.47], [1.11, 9.16, 40.47], [5.84, 9.75, 40.38], [3.48, 10.93, 39.23], [5.24, 8.56, 37.94], [4.07, 6.22, 37.95], [2.3, 8.57, 37.95], [3.47, 10.92, 36.69], [3.48, 7.96, 35.44], [1.11, 9.18, 35.49], [5.81, 9.71, 35.48], [3.47, 10.88, 34.03], [5.23, 8.52, 32.93], [4.13, 6.15, 32.98], [2.19, 8.54, 33.07], [3.0, 10.52, 31.36], [0.56, 10.98, 42.81], [11.12, 8.52, 42.81], [9.38, 10.93, 42.87], [10.56, 1.49, 41.9], [10.57, 10.33, 40.47], [8.19, 11.52, 40.47], [1.12, 0.3, 40.38], [10.56, 1.48, 39.23], [0.52, 10.92, 37.94], [11.16, 8.58, 37.95], [9.38, 10.93, 37.95], [10.55, 1.49, 36.7], [10.55, 10.35, 35.43], [8.16, 11.54, 35.49], [1.14, 0.31, 35.45], [10.54, 1.54, 34.15], [0.5, 10.99, 32.97], [11.12, 8.65, 32.98], [9.2, 11.05, 33.07], [10.43, 1.63, 31.63], [2.92, 3.9, 42.81], [1.68, 1.44, 42.81], [11.75, 3.85, 42.87], [1.12, 6.21, 41.9], [1.13, 3.25, 40.47], [10.55, 4.44, 40.47], [3.48, 5.02, 40.38], [1.12, 6.21, 39.23], [2.88, 3.84, 37.94], [1.71, 1.5, 37.95], [11.74, 3.85, 37.95], [1.13, 6.2, 36.68], [1.15, 3.23, 35.47], [10.57, 4.45, 35.41], [3.47, 5.0, 35.46], [1.14, 6.16, 34.05], [2.95, 3.74, 32.95], [1.7, 1.41, 32.78], [0.06, 3.79, 32.99], [1.3, 5.95, 31.41], [10.0, 6.26, 42.81], [8.76, 3.8, 42.81], [7.02, 6.21, 42.87], [8.2, 8.57, 41.9], [8.21, 5.61, 40.47], [5.83, 6.8, 40.47], [10.56, 7.39, 40.38], [8.2, 8.57, 39.23], [9.97, 6.2, 37.94], [8.79, 3.86, 37.95], [7.02, 6.21, 37.95], [8.2, 8.56, 36.68], [8.22, 5.63, 35.45], [5.84, 6.79, 35.45], [10.57, 7.4, 35.46], [8.2, 8.62, 34.03], [9.92, 6.23, 32.98], [8.75, 3.87, 32.96], [7.06, 6.25, 33.05], [8.71, 8.63, 31.32], [7.64, 1.54, 42.81], [6.4, 10.88, 42.81], [4.66, 1.49, 42.87], [5.84, 3.85, 41.9], [5.85, 0.89, 40.47], [3.47, 2.08, 40.47], [8.2, 2.66, 40.38], [5.84, 3.84, 39.23], [7.61, 1.48, 37.94], [6.43, 10.94, 37.95], [4.66, 1.49, 37.95], [5.84, 3.85, 36.69], [5.84, 0.91, 35.46], [3.47, 2.05, 35.44], [8.18, 2.69, 35.46], [5.83, 3.81, 34.04], [7.55, 1.53, 32.94], [6.41, 10.92, 33.06], [4.66, 1.4, 33.03], [5.61, 3.38, 31.39]], "relaxed_positions_A": [[1.15, 3.68, 7.53], [0.34, 11.55, 8.95], [2.47, 3.3, 9.23], [1.7, 1.44, 10.39], [4.2, 4.5, 10.29], [11.74, 2.93, 11.64], [2.97, 0.0, 11.76], [4.43, 1.27, 13.08], [1.45, 4.61, 13.02], [2.95, 2.95, 14.38], [0.0, 0.0, 14.38], [4.64, 4.43, 15.71], [1.26, 1.48, 15.71], [2.95, 0.0, 17.04], [0.0, 2.95, 17.04], [1.48, 4.21, 18.38], [4.43, 1.69, 18.38], [0.0, 0.0, 19.71], [2.95, 2.95, 19.71], [1.69, 1.48, 21.05], [4.21, 4.43, 21.05], [0.0, 2.95, 22.38], [2.95, 0.0, 22.38], [4.43, 1.26, 23.71], [1.48, 4.64, 23.71], [2.95, 2.95, 25.05], [0.0, 0.0, 25.05], [4.64, 4.39, 26.29], [1.29, 1.45, 26.37], [3.07, -0.03, 27.71], [11.76, 2.83, 27.72], [1.58, 3.96, 28.98], [4.48, 1.65, 29.19], [0.7, 0.34, 30.05], [2.7, 2.51, 30.61], [3.69, 5.0, 30.73], [1.15, 9.58, 7.53], [0.34, 5.65, 8.95], [2.47, 9.2, 9.23], [1.7, 7.34, 10.39], [4.2, 10.4, 10.29], [11.74, 8.84, 11.64], [2.97, 5.9, 11.76], [4.43, 7.18, 13.08], [1.45, 10.51, 13.02], [2.95, 8.85, 14.38], [0.0, 5.9, 14.38], [4.64, 10.33, 15.71], [1.26, 7.38, 15.71], [2.95, 5.9, 17.04], [0.0, 8.85, 17.04], [1.48, 10.11, 18.38], [4.43, 7.59, 18.38], [0.0, 5.9, 19.71], [2.95, 8.85, 19.71], [1.69, 7.38, 21.05], [4.21, 10.33, 21.05], [0.0, 8.85, 22.38], [2.95, 5.9, 22.38], [4.43, 7.16, 23.71], [1.48, 10.54, 23.71], [2.95, 8.85, 25.05], [0.0, 5.9, 25.05], [4.68, 10.3, 26.33], [1.23, 7.34, 26.52], [3.01, 5.73, 27.74], [0.02, 9.0, 27.83], [1.8, 9.98, 29.08], [4.5, 7.44, 28.8], [11.68, 5.87, 28.58], [3.45, 7.87, 30.96], [5.48, 10.08, 30.8], [7.05, 3.68, 7.53], [6.24, 11.55, 8.95], [8.37, 3.3, 9.23], [7.6, 1.44, 10.39], [10.1, 4.5, 10.29], [5.84, 2.93, 11.64], [8.87, 0.0, 11.76], [10.33, 1.27, 13.08], [7.35, 4.61, 13.02], [8.85, 2.95, 14.38], [5.9, 0.0, 14.38], [10.54, 4.43, 15.71], [7.16, 1.48, 15.71], [8.85, 0.0, 17.04], [5.9, 2.95, 17.04], [7.38, 4.21, 18.38], [10.33, 1.69, 18.38], [5.9, 0.0, 19.71], [8.85, 2.95, 19.71], [7.59, 1.48, 21.05], [10.11, 4.43, 21.05], [5.9, 2.95, 22.38], [8.85, 0.0, 22.38], [10.33, 1.26, 23.71], [7.38, 4.64, 23.71], [8.85, 2.95, 25.05], [5.9, 0.0, 25.05], [10.53, 4.43, 26.44], [7.17, 1.46, 26.44], [8.79, 11.67, 27.78], [5.82, 2.96, 27.71], [7.18, 4.2, 29.22], [10.3, 1.55, 29.02], [6.55, 0.54, 30.31], [8.16, 2.67, 30.71], [10.39, 4.52, 30.92], [7.05, 9.58, 7.53], [6.24, 5.65, 8.95], [8.37, 9.2, 9.23], [7.6, 7.34, 10.39], [10.1, 10.4, 10.29], [5.84, 8.84, 11.64], [8.87, 5.9, 11.76], [10.33, 7.18, 13.08], [7.35, 10.51, 13.02], [8.85, 8.85, 14.38], [5.9, 5.9, 14.38], [10.54, 10.33, 15.71], [7.16, 7.38, 15.71], [8.85, 5.9, 17.04], [5.9, 8.85, 17.04], [7.38, 10.11, 18.38], [10.33, 7.59, 18.38], [5.9, 5.9, 19.71], [8.85, 8.85, 19.71], [7.59, 7.38, 21.05], [10.11, 10.33, 21.05], [5.9, 8.85, 22.38], [8.85, 5.9, 22.38], [10.33, 7.16, 23.71], [7.38, 10.54, 23.71], [8.85, 8.85, 25.05], [5.9, 5.9, 25.05], [10.55, 10.32, 26.36], [7.2, 7.35, 26.34], [8.66, 5.79, 27.8], [5.94, 8.84, 27.68], [7.43, 9.85, 29.23], [9.89, 7.89, 28.83], [6.16, 6.47, 30.51], [11.03, 7.29, 30.81], [10.53, 10.46, 31.0], [5.28, 8.64, 42.83], [4.04, 6.18, 42.83], [2.31, 8.58, 42.89], [3.48, 10.95, 41.91], [3.49, 7.99, 40.49], [1.11, 9.18, 40.49], [5.84, 9.76, 40.4], [3.48, 10.94, 39.25], [5.25, 8.57, 37.96], [4.08, 6.24, 37.97], [2.3, 8.58, 37.96], [3.47, 10.95, 36.71], [3.5, 7.98, 35.44], [1.1, 9.2, 35.5], [5.82, 9.74, 35.49], [3.44, 10.9, 34.03], [5.24, 8.54, 32.94], [4.14, 6.21, 33.01], [2.19, 8.57, 33.09], [2.99, 10.56, 31.37], [0.56, 11.0, 42.83], [11.13, 8.54, 42.83], [9.39, 10.94, 42.89], [10.56, 1.5, 41.91], [10.57, 10.35, 40.49], [8.19, 11.54, 40.49], [1.12, 0.32, 40.4], [10.56, 1.5, 39.25], [0.53, 10.93, 37.96], [11.16, 8.6, 37.97], [9.38, 10.94, 37.96], [10.55, 1.52, 36.73], [10.55, 10.34, 35.42], [8.16, 11.58, 35.49], [1.14, 0.33, 35.46], [10.54, 1.57, 34.13], [0.43, 11.03, 32.98], [11.15, 8.66, 32.98], [9.19, 11.08, 33.03], [10.45, 1.69, 31.63], [2.92, 3.92, 42.83], [1.68, 1.46, 42.83], [11.75, 3.86, 42.89], [1.12, 6.22, 41.91], [1.13, 3.27, 40.49], [10.55, 4.46, 40.49], [3.48, 5.04, 40.4], [1.12, 6.22, 39.25], [2.89, 3.85, 37.96], [1.72, 1.52, 37.97], [11.74, 3.86, 37.96], [1.13, 6.22, 36.7], [1.16, 3.26, 35.47], [10.56, 4.46, 35.41], [3.48, 5.03, 35.48], [1.17, 6.19, 34.05], [2.96, 3.75, 33.0], [1.7, 1.42, 32.8], [0.09, 3.83, 32.99], [1.39, 6.08, 31.43], [10.0, 6.28, 42.83], [8.77, 3.82, 42.83], [7.03, 6.22, 42.89], [8.2, 8.59, 41.91], [8.21, 5.63, 40.49], [5.83, 6.82, 40.49], [10.56, 7.4, 40.4], [8.2, 8.58, 39.25], [9.97, 6.21, 37.96], [8.8, 3.88, 37.97], [7.02, 6.22, 37.96], [8.22, 8.59, 36.7], [8.23, 5.65, 35.46], [5.84, 6.82, 35.46], [10.58, 7.42, 35.45], [8.2, 8.63, 34.05], [9.91, 6.24, 32.96], [8.79, 3.86, 33.0], [7.09, 6.26, 33.04], [8.65, 8.55, 31.4], [7.64, 1.56, 42.83], [6.41, 10.9, 42.83], [4.67, 1.5, 42.89], [5.84, 3.86, 41.91], [5.85, 0.91, 40.49], [3.47, 2.1, 40.49], [8.2, 2.68, 40.4], [5.84, 3.86, 39.25], [7.61, 1.49, 37.96], [6.44, 10.96, 37.97], [4.66, 1.5, 37.96], [5.84, 3.87, 36.72], [5.84, 0.9, 35.48], [3.46, 2.09, 35.45], [8.17, 2.7, 35.48], [5.82, 3.84, 34.05], [7.52, 1.55, 32.96], [6.38, 10.93, 33.06], [4.65, 1.44, 33.04], [5.64, 3.39, 31.39]], "largest_force_eV_per_A": 0.063}, "notes_on_the_results": {"warnings": ["MgSiAs₂'s bare levels, and so the dipole, are those of its partly filled plane, and may be far from a real surface's. So may the line-up, where the crystals hardly bond.", "The joined cell has rearranged, moving an atom of Si in MgSiAs₂ by 2.7 Å, and another search could end elsewhere.", "The crystals have begun to react or mix, and the values include that. These atoms have lost at least half of their shortest bonds to their own crystal, and are bonded to the other: 1 As of MgSiAs₂ (from Si to Ge)."]}, "run_times": ["structure search with the learned potential PET-MAD and D3 (244 atoms): 793 s on 16 vCPUs (Intel Xeon).", "r²SCAN+rVV10 potentials and edges of a bulk crystal in our DFT code (8 atoms): 14 s on 16 vCPUs (Intel Xeon).", "HSE06 band edges of a bulk crystal in our DFT code (8 atoms): 16 s on 16 vCPUs (AMD EPYC).", "r²SCAN+rVV10 relaxation of a slab in our DFT code, 5 runs (100 to 244 atoms): 67 to 2,557 s each on 16 vCPUs (AMD EPYC).", "r²SCAN+rVV10 single point of a slab in our DFT code, 2 runs (244 atoms): 671 to 764 s each on 60 vCPUs (Intel Xeon).", "r²SCAN+rVV10 single point of a slab in our DFT code, 3 runs (100 to 144 atoms): 68 to 339 s each on 16 vCPUs (AMD EPYC)."]}